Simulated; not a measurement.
{"material": "F-43m CuCl(100) on P-1 HfZrO₄(001) [baddeleyite (001)]", "family": "junctions of semiconductors and insulators", "design": {"substrate": "HfZrO4", "film": "CuCl", "fit": 1}, "method": "One abrupt interface between two stoichiometric slabs in vacuum, at 0 K, with the film strained to the substrate. Indices are on the axes of each space group's standard setting. Each crystal was relaxed beforehand in r²SCAN+rVV10 in VASP. The learned potential PET-MAD ranked its faces and endings, and with D3 chose the arrangement, and but for magnetic metals and some other magnets set the film's thinning and inner displacements and each slab's far face, which DFT holds as they are. r²SCAN+rVV10 in our DFT code (PAW, 480 eV, dipole correction) relaxed up to 6 Å on each side of the interface, and the same atoms of each slab alone, for up to three pairs of endings. The values are those of the pair with the highest work of separation less the cost of its two cuts, which is the potential's less what the bare slabs gain in DFT. Band edges are those of the unstrained bulk crystals in HSE06, plus any spin–orbit shift from r²SCAN in VASP, lined up by the atoms' potentials in each slab's middle, and followed to the interface along any field there.", "check_against_measurements": {"summary": "The valence offsets were compared with published measurements on 103 pairs, whatever face was measured, and the conduction offsets on 40, many of them derived from measured gaps. They were 0.91 and 0.93 eV off (root mean square). Half of the valence offsets were within 0.38 eV, but 19 missed by over 1 eV, and the worst by 3.9 eV. Sorted afterwards, those with a face that is said to be made neutral by a partly filled plane, or with a warning of a field, did no better than predicting no change, and those with a gap of over 6 eV were about 1.2 eV off. The work and the dipole are unchecked. About a fifth of the library was added after this comparison: most of its magnets, ordered alloys and semimetals, every crystal of over 24 atoms, and those with Pr, Nd or a noble gas.", "properties": {"valence offset": {"bar": "missed, with a mean error in a change of 0.92 eV, against a bar of 0.35 and 1.76 for predicting no change", "least_change_taken_as_resolved": "0.95 eV"}, "conduction offset": {"bar": "missed, with a mean error in a change of 0.70 eV, against a bar of 0.35 and 1.42 for predicting no change", "least_change_taken_as_resolved": "0.95 eV"}}}, "known_limit": "Our DFT code often warns that a k-mesh, which is shifted off Γ, lacks the crystal's symmetry. For 107 bulk crystals with that warning, the HSE06 gaps were within 0.1 eV of VASP's. Its effect on the slabs is untested.", "warnings": ["HfZrO₄ is a small ordered cell, which stands for a crystal whose mixed atoms are usually disordered. Its gap and band edges may differ from a random one's by a few tenths of an eV.", "Nothing tests how far the two crystals would react in time, or whether this interface could be grown. Other faces, endings or oxygen contents can give very different values."], "caution": "Some of these results are doubtful; see the notes after them.", "substrate": {"formula": "HfZrO4", "space_group": "P-1", "lattice_lengths_A": [5.118, 5.194, 5.295], "face": "(001)", "cells_in_the_ending": 1, "outer_planes_before_relaxing": "O, ZrO at 0.8 Å, HfO at 1.6 Å, O₂ at 2.5 Å (the cut goes through a plane of O₂, and leaves it partly filled, with O)", "on_the_relaxed_bare_face": "each element's outermost atom lies at a depth of 0.0 Å for O, 0.9 Å for Zr and 1.2 Å for Hf", "hse06_gap_eV": 5.37, "r2scan_rvv10_gap_without_spin_orbit_coupling_eV": 4.29, "spin_orbit_coupling_included": true, "bare_ionisation_energy_eV": 8.3, "bare_electron_affinity_eV": 2.93}, "film": {"formula": "CuCl", "space_group": "F-43m", "lattice_lengths_A": [5.329, 5.329, 5.329], "face": "(100)", "cells_in_the_ending": 2, "outer_planes_before_relaxing": "Cu, Cl₂ at 1.3 Å, Cu₂ at 2.7 Å", "on_the_relaxed_bare_face": "each element's outermost atom lies at a depth of 0.0 Å for Cl and 0.1 Å for Cu", "note": "The lattice lengths are the unstrained crystal's, and the bare levels the strained film's.", "hse06_gap_eV": 2.36, "r2scan_rvv10_gap_without_spin_orbit_coupling_eV": 0.94, "spin_orbit_coupling_included": true, "bare_ionisation_energy_eV": 5.92, "bare_electron_affinity_eV": 3.56}, "fit": "2 cells of CuCl(100) on 1 of HfZrO₄(001), with [001] along [100], in 26.6 Å² and 84 atoms; the film is strained by −2.5% and −4.0% in the plane and +5.6% along its normal", "values": {"valence_offset_eV": 2.9, "conduction_offset_eV": -0.1, "work_of_separation_J_per_m2": 0.92, "shortest_distance_across_A": 1.99, "interface_dipole_eV": 0.53, "alignment": "between types I and II, as the two conduction edges are nearly level"}, "standard_errors": {}, "definitions": {"valence_offset_eV": "The film's valence edge less the substrate's.", "conduction_offset_eV": "The film's conduction edge less the substrate's.", "work_of_separation_J_per_m2": "The energy to part the interface into two relaxed slabs, with the film still strained.", "shortest_distance_across_A": "The shortest distance between an atom of the substrate and one of the film.", "interface_dipole_eV": "How far joining raises the film's levels against the substrate's, from where a common vacuum level puts them."}, "search": ["the learned potential PET-MAD, with D3's dispersion, relaxed 32 placings of 4 pairs of endings, and has a work of separation of 0.91 J/m² for this one", "HfZrO₄ ends, before relaxing and in one cell of its face, in O, ZrO at 0.8 Å, HfO at 1.6 Å, O₂ at 2.5 Å (the cut goes through a plane of O₂, and leaves it partly filled, with O)", "CuCl(100) is made neutral by a partly filled outer plane, and ends, before relaxing and in 2 cells of its face, in Cu, Cl₂ at 1.3 Å, Cu₂ at 2.7 Å", "HfZrO₄'s indices are on its ordered cell's axes, and its (001) is the (001) face of its parent baddeleyite"], "other_endings": ["in the same DFT with HfZrO₄ ending in O, HfO at 0.8 Å, ZrO at 1.5 Å, O₂ at 2.5 Å (the cut goes through a plane of O₂, and leaves it partly filled, with O), which ranks 0.10 J/m² behind: valence offset +2.48 eV, conduction offset −0.53 eV, dipole +0.04 eV and work of separation 0.87 J/m², with a bare ionisation energy of 8.36 eV for HfZrO₄ and Cu–O nearest across (its joined cell's furthest atom, of Cu, moved 2.21 Å; less sure, for a rearranged joined cell and a rearranged bare slab)", "in the same DFT with CuCl ending in Cl, Cu₂ at 1.3 Å, Cl₂ at 2.7 Å, which ranks 0.22 J/m² behind: valence offset +1.75 eV, conduction offset −1.26 eV, dipole +0.14 eV and work of separation 0.88 J/m², with a bare ionisation energy of 6.69 eV for CuCl and Cu–O nearest across (its joined cell's furthest atom, of Cu, moved 1.78 Å; less sure, for a rearranged joined cell and a rearranged bare slab)"], "bonding": "shortest distance across 1.99 Å (Cu–O, the film's atom first); contacts within 1.17 times their covalent radii and 0.7 Å of both atoms' shortest: Cu–O 7.5 per nm² at 1.99–2.21 Å, Cl–Zr 3.8 per nm² at 2.83 Å", "structure": {"cell_A": [[5.118, 0.0, 0.0], [0.012, 5.194, 0.0], [0.0, 0.0, 60.48]], "symbols": "O O Zr Hf O O O O Hf Zr O O O O Zr Hf O O O O Hf Zr O O O O Zr Hf O O O O Hf Zr O O O O Zr Hf O O O O Hf Zr O O Cu Cl Cl Cu Cu Cl Cl Cu Cu Cl Cl Cu Cu Cl Cl Cu Cu Cl Cl Cu Cu Cl Cl Cu Cu Cl Cl Cu Cu Cl Cl Cu Cu Cl Cl Cu", "substrate_atoms": 48, "positions_from_the_learned_potential_A": [[2.81, 3.72, 7.76], [5.11, 1.07, 8.1], [1.57, 5.01, 8.65], [3.94, 2.48, 8.93], [0.36, 3.68, 9.41], [2.36, 1.36, 9.82], [2.75, 4.0, 10.33], [4.69, 1.72, 10.86], [1.27, 2.86, 11.24], [3.51, 0.26, 11.62], [0.07, 4.31, 11.98], [1.92, 1.36, 12.58], [2.39, 3.86, 12.89], [4.22, 0.89, 13.57], [0.84, 5.0, 13.85], [3.05, 2.41, 14.28], [4.78, 3.48, 14.55], [1.48, 1.3, 15.26], [1.98, 3.94, 15.47], [3.81, 1.76, 16.18], [0.41, 2.83, 16.45], [2.62, 0.24, 16.88], [4.36, 4.34, 17.16], [1.04, 1.37, 17.87], [1.56, 3.86, 18.09], [3.35, 0.88, 18.8], [5.09, 4.99, 19.07], [2.19, 2.4, 19.5], [3.91, 3.47, 19.78], [0.62, 1.28, 20.48], [1.12, 3.93, 20.7], [2.94, 1.75, 21.4], [4.67, 2.82, 21.68], [1.76, 0.23, 22.11], [3.5, 4.33, 22.38], [0.2, 1.35, 23.09], [0.69, 3.86, 23.38], [2.52, 0.9, 24.0], [4.22, 4.97, 24.32], [1.32, 2.37, 24.71], [3.05, 3.47, 25.06], [4.94, 1.24, 25.65], [0.27, 3.89, 26.13], [2.18, 1.6, 26.58], [3.78, 2.75, 26.95], [0.98, 0.23, 27.35], [2.72, 4.25, 27.8], [4.82, 1.54, 28.19], [1.49, 0.18, 52.4], [2.97, 1.65, 52.72], [0.05, 3.86, 52.26], [1.51, 2.34, 51.09], [3.69, 0.18, 51.11], [2.67, 3.93, 49.64], [0.09, 1.34, 49.6], [1.44, 0.06, 48.24], [3.98, 2.7, 48.23], [2.69, 1.37, 46.83], [0.14, 3.97, 46.83], [1.41, 2.67, 45.42], [3.97, 0.08, 45.42], [2.7, 3.97, 44.01], [0.13, 1.37, 44.01], [1.41, 0.08, 42.6], [3.97, 2.67, 42.6], [2.69, 1.37, 41.2], [0.14, 3.97, 41.2], [1.41, 2.67, 39.79], [3.97, 0.08, 39.79], [2.7, 3.97, 38.38], [0.13, 1.37, 38.38], [1.41, 0.08, 36.98], [3.97, 2.67, 36.98], [2.69, 1.37, 35.57], [0.14, 3.97, 35.57], [1.18, 2.32, 34.17], [4.28, 0.3, 34.2], [2.63, 4.04, 33.05], [5.09, 1.5, 32.53], [1.79, 0.24, 31.53], [3.6, 3.63, 31.05], [2.39, 1.88, 30.16], [0.3, 4.23, 29.87], [3.48, 0.22, 29.2]], "relaxed_positions_A": [[2.81, 3.72, 7.76], [5.11, 1.07, 8.1], [1.57, 5.01, 8.65], [3.94, 2.48, 8.93], [0.36, 3.68, 9.41], [2.36, 1.36, 9.82], [2.75, 4.0, 10.33], [4.69, 1.72, 10.86], [1.27, 2.86, 11.24], [3.51, 0.26, 11.62], [0.07, 4.31, 11.98], [1.92, 1.36, 12.58], [2.39, 3.86, 12.89], [4.22, 0.89, 13.57], [0.84, 5.0, 13.85], [3.05, 2.41, 14.28], [4.78, 3.48, 14.55], [1.48, 1.3, 15.26], [1.98, 3.94, 15.47], [3.81, 1.76, 16.18], [0.41, 2.83, 16.45], [2.62, 0.24, 16.88], [4.36, 4.34, 17.16], [1.04, 1.37, 17.87], [1.56, 3.86, 18.09], [3.35, 0.88, 18.8], [5.09, 4.99, 19.07], [2.19, 2.4, 19.5], [3.91, 3.47, 19.78], [0.62, 1.28, 20.48], [1.12, 3.93, 20.7], [2.94, 1.75, 21.4], [4.67, 2.82, 21.68], [1.76, 0.23, 22.11], [3.5, 4.33, 22.38], [0.2, 1.36, 23.07], [0.69, 3.86, 23.37], [2.51, 0.89, 24.0], [4.22, 4.96, 24.32], [1.33, 2.36, 24.72], [3.06, 3.45, 25.03], [4.94, 1.23, 25.64], [0.27, 3.88, 26.12], [2.18, 1.61, 26.57], [3.78, 2.74, 26.96], [0.99, 0.23, 27.35], [2.73, 4.27, 27.74], [4.81, 1.52, 28.18], [1.42, 0.32, 52.32], [2.9, 1.8, 52.65], [-0.02, 4.01, 52.18], [1.44, 2.49, 51.01], [3.62, 0.33, 51.04], [2.6, 4.07, 49.56], [0.02, 1.48, 49.52], [1.37, 0.2, 48.16], [3.91, 2.84, 48.15], [2.62, 1.52, 46.75], [0.06, 4.12, 46.75], [1.34, 2.82, 45.34], [3.89, 0.22, 45.34], [2.62, 4.12, 43.94], [0.06, 1.52, 43.94], [1.33, 0.22, 42.53], [3.9, 2.82, 42.53], [2.62, 1.52, 41.12], [0.06, 4.12, 41.12], [1.34, 2.82, 39.71], [3.89, 0.22, 39.71], [2.62, 4.12, 38.31], [0.06, 1.52, 38.31], [1.33, 0.22, 36.9], [3.9, 2.82, 36.9], [2.62, 1.52, 35.49], [0.06, 4.12, 35.49], [1.02, 2.47, 34.14], [4.23, 0.53, 34.14], [2.62, 4.11, 33.03], [5.1, 1.57, 32.39], [1.86, 0.16, 31.36], [3.71, 3.49, 31.13], [2.4, 1.9, 30.05], [0.32, 4.21, 29.81], [3.48, 0.13, 29.25]], "largest_force_eV_per_A": 0.077}, "notes_on_the_results": {"warnings": ["HfZrO₄'s bare levels, and so the dipole, are those of its partly filled plane, and may be far from a real surface's. So may the line-up, where the crystals hardly bond.", "CuCl's bare levels, and so the dipole, are those of its partly filled plane, and may be far from a real surface's. So may the line-up, where the crystals hardly bond.", "Alone, the slab of CuCl has rearranged, moving an atom of Cu by 1.5 Å. Its bare levels are that slab's, and the work is measured against it."]}, "run_times": ["structure search with the learned potential PET-MAD and D3 (84 atoms): 268 s on 16 vCPUs (AMD EPYC).", "r²SCAN+rVV10 potentials and edges of a bulk crystal in our DFT code, 2 runs (2 to 12 atoms): 4 to 6 s each on 16 vCPUs (AMD EPYC).", "HSE06 band edges of a bulk crystal in our DFT code, 2 runs (2 to 12 atoms): 5 to 9 s each on 16 vCPUs (AMD EPYC).", "r²SCAN+rVV10 relaxation of a slab in our DFT code, 7 runs (36 to 84 atoms): 63 to 1,174 s each on 16 vCPUs (Intel Xeon).", "r²SCAN+rVV10 single point of a slab in our DFT code, 7 runs (36 to 84 atoms): 17 to 242 s each on 16 vCPUs (AMD EPYC, Intel Xeon)."]}